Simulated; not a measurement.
{"formula": "Y2CuAuAl6", "space_group": "P4mm", "property": "plasma frequency and Fermi velocity", "method": {"name": "r²SCAN", "program": "The DFT code and BoltzTraP2 26.3.1", "known_error": "In our tests on 28 metals, its plasma frequencies missed the measured ones by 13% in the median and were mostly too high, most of all in the magnets Fe and FeSn, at 1.7 and 2.6 times the measured."}, "notes": ["BoltzTraP2 interpolated the bands from 276 irreducible k-points. The sums over the Fermi surface are at 300 K, without spin–orbit coupling. The plasma frequency is Drude's, unscreened. All electrons are taken to have one mean free path λ, which isn't calculated. Correlations that make electrons heavier are left out."], "values": {"plasma_frequency_eV": 4.16, "rms_fermi_velocity_1e5_m_per_s": 7.06, "resistivity_times_mean_free_path_1e-16_ohm_m2": 21.7, "lowest_plasma_frequency_eV": 3.21, "highest_plasma_frequency_eV": 4.56, "resistivity_times_mean_free_path_along_best_axis_1e-16_ohm_m2": 18.9, "resistivity_times_mean_free_path_along_worst_axis_1e-16_ohm_m2": 30.4}, "structure": {"cell": {"a": 4.148, "c": 10.906}, "sites": [["Y", "1a", 0, 0, 0], ["Y", "1b", 0.5, 0.5, 0.4854], ["Cu", "1a", 0, 0, 0.3635], ["Au", "1b", 0.5, 0.5, 0.8676], ["Al", "1a", 0, 0, 0.578], ["Al", "1b", 0.5, 0.5, 0.092], ["Al", "2c", 0.5, 0, 0.2456], ["Al", "2c", 0.5, 0, 0.732]], "relaxed_in": "r²SCAN", "starting_structure": "a guess, made by putting other elements into another crystal's structure, and relaxing or resizing it with learned potentials"}, "ground_state": {"method": "r²SCAN", "program": "dft", "energy_above_hull_meV_per_atom": 1, "magnetic_order": "none"}, "notes_on_the_results": {"notes": ["The plasma frequency is 4.56 eV in the ab plane and 3.21 along c, with a root mean square of 4.16. On their own k-mesh, these sums have 0.25 states per eV and atom at the Fermi level.", "The resistivity times λ is 18.9 × 10⁻¹⁶ Ω m² in the ab plane and 30.4 along c, with a harmonic mean of 21.7."]}, "run_times": {"this_property": ["r²SCAN single point with band energies (10 atoms, 256 k-points, bands at 50 k-points): 20 s on 4 vCPUs (AMD EPYC).", "r²SCAN single point with band energies, 4 runs (10 atoms, 256 k-points): from 10 s (bands at 115 k-points) to 18 s (bands at 320 k-points) on 16 vCPUs (AMD EPYC), summing to 55 s.", "BoltzTraP2, band interpolation and Boltzmann transport, 3 runs (10 atoms, 5 bands): from 4 s (50 irreducible k-points) to 7 s (276 irreducible k-points) on 4 vCPUs (AMD EPYC), summing to 16 s.", "Together these used 17 vCPU-minutes."]}}